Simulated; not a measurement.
{"series": "Competing phases: rock-salt MO with 1 Ba for M in 16 formula units, stress-free", "what_changes": "M", "about": "These values are gathered from the members' own records, and the series may have further members that aren't given here. A pair of members is compared in the methods that have both. The methods disagree on it if two put it in opposite orders, each by more than any stated margin, and it's otherwise too close to tell if one is within that margin. Signs are counted likewise. A percentage is null where the mean size is within the margin. Agreement between methods doesn't show that they're right.", "quantities": [{"quantity": "its energy over the compounds into which it could split, in meV per formula unit", "methods_and_checks": ["DFT in VASP at 0 K, in small ordered cells, from structures that the learned potential PET-MAD proposed. Each functional has its own relaxations, but for HSE06, which is on the r²SCAN+rVV10 structures. For such cells it has no check against measurements. A doped cell is one arrangement in one shape of cell, either of which can decide the sign of a change."], "members": [{"member": "Ca", "r²SCAN+rVV10": 73.2, "PBEsol": 66.2, "LDA": 73.1, "HSE06": 69.3}, {"member": "Mg", "r²SCAN+rVV10": 314.7, "PBEsol": 265.6, "LDA": 285.3, "HSE06": 298.8}, {"member": "Sr", "r²SCAN+rVV10": 15.3, "PBEsol": 13.4, "LDA": 14.8, "HSE06": 15.8}], "agreement": {"margin": 1.5, "all methods": {"on_each_member's_sign": {"agree": 3, "disagree": 0}, "on_each_pair's_order": {"agree": 3, "disagree": 0}}, "PBEsol against r²SCAN+rVV10": {"on_each_member's_sign": {"agree": 3, "disagree": 0}, "on_each_pair's_order": {"agree": 3, "disagree": 0}, "mean_difference": -19.3, "mean_absolute_difference_as_percent_of_the_mean_size": 14.4, "mean_absolute_difference_in_changes_between_members_as_percent_of_their_mean_size": 15.8}, "LDA against r²SCAN+rVV10": {"on_each_member's_sign": {"agree": 3, "disagree": 0}, "on_each_pair's_order": {"agree": 3, "disagree": 0}, "mean_difference": -10.0, "mean_absolute_difference_as_percent_of_the_mean_size": 7.4, "mean_absolute_difference_in_changes_between_members_as_percent_of_their_mean_size": 9.8}, "HSE06 against r²SCAN+rVV10": {"on_each_member's_sign": {"agree": 3, "disagree": 0}, "on_each_pair's_order": {"agree": 3, "disagree": 0}, "mean_difference": -6.43, "mean_absolute_difference_as_percent_of_the_mean_size": 5.0, "mean_absolute_difference_in_changes_between_members_as_percent_of_their_mean_size": 5.5}}}]}